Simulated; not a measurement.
{"series": "Thermal ALD from MoO2Cl2 and SiH3N(CH3)2", "what_changes": "the film or its face", "about": "These values are gathered from the members' own records, and the series may have further members that aren't given here. A pair of members is compared in the methods that have both. The methods disagree on it if two put it in opposite orders, each by more than any stated margin, and it's otherwise too close to tell if one is within that margin. Signs are counted likewise. A percentage is null where the mean size is within the margin. Agreement between methods doesn't show that they're right.", "quantities": [{"quantity": "the lowest temperature at which the film grows, limited or not, in K", "methods_and_checks": ["Our own mean-field simulations of thermal ALD on one face of the film, every 25 °C from 50 to 650 °C, with rate constants from plane-wave DFT: rev-vdW-DF2's structures and vibrations, and each functional's single points. Doses are 10 Pa of the precursor for 2 s and 100 Pa of each co-reactant for 10 s. optB88-vdW is close kin to rev-vdW-DF2, and RPBE has no dispersion, which can give a molecule a false barrier to landing. The model has only the film's own surface and buries free carbon only where a quantity says so, so it can miss the decomposition that ends a real window. It assumes that by-products never return, so that an uphill cycle can run, that a dose of Si or B limits itself, and that just one layer of a compound film can react in a cycle, and mixes freely. It also assumes that H and a co-reactant's own species don't crowd the precursor's, though in DFT's layers they do. Many windows rest on that, so a note gives rev-vdW-DF2's value with shared crowding where it differs. Each cycle has its own list of steps, whose choice can change a carbon-bearing precursor's growth hundreds of times, and decide whether there is any. A full layer can jam, since a step's products need their whole size in it, which can give a false lack of growth. Growth can be very sensitive to those sizes: making one residue 7% smaller cut one cycle's a hundredfold, and giving fragments that differ only in H their own sizes, in place of one, moved some onsets by over 200 K, in several functionals alike. Growth counts as the film's where it's near its composition, the precursor doesn't go on depositing with its residues, and no one foreign solid stays favoured, with over one atom a nm² of its foreign elements on the face, through all the doses (in unlimited growth, the precursor's) of the last cycle, or of most of the last ones where they swing. One usually is after some dose, so a real film may be impure. Growth doesn't count as self-limited where a longer dose of the precursor, or of a co-reactant with Al or Zn, was found to raise the deposit steeply, to several layers. All four functionals put every checked deposition from a halide, a carbonyl or RuO4 too far uphill, by about half of its enthalpy's mean size, so a lack of growth, or etching, may be false even where they agree. This model missed our pass mark against published processes (70% of each outcome right, and temperatures within 50 K, better than guessing their median and 75% in order). So did an earlier version, whose cases guided its changes. It ran at its own doses, on flat faces, and is fitted to no case, but wasn't built blind to any. Growth counted, self-limited or not, at any temperature that the paper tried, unless one foreign solid stayed favoured. The figures are rev-vdW-DF2's. Its new cases are too few for a pass. Of 6 processes that grew the metal, it grew it in 3, but all of those are just old cases with one more dose. In 6 that grew an oxide or a nitride, it grew no metal, but nothing else either. For 7 precursors, its temperatures of decomposition were a mean 219 K from the published ones (42% of the absolute temperature; +162 K with its sign), or 120 K (23%; +40 K) if their carbon can become graphite, against 85 K for guessing their median. Many of the published ones are only upper bounds, and one is disputed. On the old cases, which are no test of the changes, it grew the metal in 19 of the 24 that did (RPBE in 4, and rev-vdW-DF2 in 2 if every adsorbate crowds every other), and wrongly in 3 of the 11 that didn't. It was off by 78 K (16%; +58 K) in 18 lowest reported temperatures of growth, against 47 K for guessing, and by 267 K (50%; +255 K) in 8 of decomposition, or 126 K (24%; +37 K) with graphite, against 86 K. Temperatures outside 50 to 650 °C count as those ends, and without graphite 9 of the 15 precursors didn't decompose below 650 °C. Most of the processes that grew the metal burn the ligands of Ru, Rh or Ir, and none confirms the model's growth from a chloride, or of a silicide or an aluminide. The model also missed our pass mark on published processes for Co, Cu, Ni, Pt, W and four nitrides, with no silicide or aluminide among them. They were listed beforehand, but the model was then changed after runs on closely related cycles, and a few weren't calculated. In rev-vdW-DF2 it grew the metal in 13 of 15 that did (7 if every adsorbate crowds every other, and 4 in RPBE), though two of those were only a Cu precursor's own decomposition. The count stayed at 13 until more of nitrogen's steps were added, which made it 14, but that came after these results had been seen, so the gain is no test. It grew the metal in just 2 of 12 more that had been set aside as poorer tests. It grew a conducting nitride in 2 of 10 that did, and only from 450 °C. Of 28 that gave an oxide, another nitride or nothing, it wrongly grew the conductor in 11 (4 with that crowding), and nothing in 14. With O₂ or O₃ as the only co-reactant, all 12 processes of Co, Cu, Ni and W really gave oxides, but it gave the metal in 7. It was off by a mean 122 K (23% of the absolute temperature; +89 K with its sign) in 11 lowest reported temperatures of growth, most of all on the nitrides, against 79 K for guessing their median. In 11 temperatures of decomposition, many only bounds and none on Cu or Ni, it was off by 264 K (51%; +264 K), or 135 K (26%; +84 K) with graphite, against 66 K. Those figures count as 650 °C the 2 that didn't grow below that, and the 7 that didn't decompose (1 with graphite)."], "members": [{"member": "Mo₃Si(110)", "note": "None up to 923 K in rev-vdW-DF2, r²SCAN+rVV10, optB88-vdW and RPBE. SiO leaves as fast as its vapour pressure in the model allows at 550 to 650 °C in rev-vdW-DF2; 550 to 650 °C in optB88-vdW; 425 to 550 °C in RPBE. That rate is an upper bound, and the pressure can be several powers of ten off, so any etching, onset or end of growth there is unsure. Near or below the simulated amounts of O*, DFT's layers rebuild the face or react, so their saturation is unsure, and a real face may go on reacting."}, {"member": "Mo₅Si₃(110)", "note": "None up to 923 K in rev-vdW-DF2, r²SCAN+rVV10, optB88-vdW and RPBE. MoOCl2 or SiO leaves as fast as its vapour pressure in the model allows at 550 to 650 °C in rev-vdW-DF2; 350 °C in r²SCAN+rVV10; 550 to 650 °C in optB88-vdW; 425 to 550 °C in RPBE. That rate is an upper bound, and the pressure can be several powers of ten off, so any etching, onset or end of growth there is unsure. Near or below the simulated amounts of O*, DFT's layers rebuild the face or react, so their saturation is unsure, and a real face may go on reacting."}, {"member": "hexagonal MoSi₂(10-11)", "note": "None up to 923 K in rev-vdW-DF2, r²SCAN+rVV10, optB88-vdW and RPBE. SiO leaves as fast as its vapour pressure in the model allows at 550 to 650 °C in rev-vdW-DF2; 550 to 650 °C in optB88-vdW. That rate is an upper bound, and the pressure can be several powers of ten off, so any etching, onset or end of growth there is unsure. Near or below the simulated amounts of O*, DFT's layers rebuild the face or react, so their saturation is unsure, and a real face may go on reacting."}, {"member": "tetragonal MoSi₂(110)", "note": "None up to 923 K in rev-vdW-DF2, r²SCAN+rVV10 and optB88-vdW. The cycles already deposit from 898 K in rev-vdW-DF2 (solid SiO2), 873 K in optB88-vdW (solid SiO2) and 723 K in RPBE (solid SiO2), and only the favouring of that solid keeps this from counting. How much of it would form wasn't calculated. SiO leaves as fast as its vapour pressure in the model allows at 550 to 650 °C in rev-vdW-DF2; 550 to 650 °C in optB88-vdW; 425 to 550 °C in RPBE. That rate is an upper bound, and the pressure can be several powers of ten off, so any etching, onset or end of growth there is unsure. At 375 °C in RPBE the cycles don't settle, but swing, and their mean is given. Such swings need the model's uniform layer, and may not be real.", "RPBE": 773.0}, {"member": "tetragonal MoSi₂(112)", "note": "None up to 923 K in r²SCAN+rVV10, optB88-vdW and RPBE. With shared crowding, none. The cycles already deposit from 848 K in rev-vdW-DF2 (solid SiO2) and 848 K in optB88-vdW (solid SiO2), and only the favouring of that solid keeps this from counting. How much of it would form wasn't calculated. SiO leaves as fast as its vapour pressure in the model allows at 550 to 650 °C in rev-vdW-DF2; 550 to 650 °C in optB88-vdW; 425 to 450 °C in RPBE. That rate is an upper bound, and the pressure can be several powers of ten off, so any etching, onset or end of growth there is unsure. Near or below the simulated amounts of O*, DFT's layers rebuild the face or react, so their saturation is unsure, and a real face may go on reacting.", "rev-vdW-DF2": 923.0}]}, {"quantity": "the width of the film's window of self-limited growth up to 400 °C, in K (25 for each temperature in it)", "methods_and_checks": ["Our own mean-field simulations of thermal ALD on one face of the film, every 25 °C from 50 to 650 °C, with rate constants from plane-wave DFT: rev-vdW-DF2's structures and vibrations, and each functional's single points. Doses are 10 Pa of the precursor for 2 s and 100 Pa of each co-reactant for 10 s. optB88-vdW is close kin to rev-vdW-DF2, and RPBE has no dispersion, which can give a molecule a false barrier to landing. The model has only the film's own surface and buries free carbon only where a quantity says so, so it can miss the decomposition that ends a real window. It assumes that by-products never return, so that an uphill cycle can run, that a dose of Si or B limits itself, and that just one layer of a compound film can react in a cycle, and mixes freely. It also assumes that H and a co-reactant's own species don't crowd the precursor's, though in DFT's layers they do. Many windows rest on that, so a note gives rev-vdW-DF2's value with shared crowding where it differs. Each cycle has its own list of steps, whose choice can change a carbon-bearing precursor's growth hundreds of times, and decide whether there is any. A full layer can jam, since a step's products need their whole size in it, which can give a false lack of growth. Growth can be very sensitive to those sizes: making one residue 7% smaller cut one cycle's a hundredfold, and giving fragments that differ only in H their own sizes, in place of one, moved some onsets by over 200 K, in several functionals alike. Growth counts as the film's where it's near its composition, the precursor doesn't go on depositing with its residues, and no one foreign solid stays favoured, with over one atom a nm² of its foreign elements on the face, through all the doses (in unlimited growth, the precursor's) of the last cycle, or of most of the last ones where they swing. One usually is after some dose, so a real film may be impure. Growth doesn't count as self-limited where a longer dose of the precursor, or of a co-reactant with Al or Zn, was found to raise the deposit steeply, to several layers. All four functionals put every checked deposition from a halide, a carbonyl or RuO4 too far uphill, by about half of its enthalpy's mean size, so a lack of growth, or etching, may be false even where they agree. This model missed our pass mark against published processes (70% of each outcome right, and temperatures within 50 K, better than guessing their median and 75% in order). So did an earlier version, whose cases guided its changes. It ran at its own doses, on flat faces, and is fitted to no case, but wasn't built blind to any. Growth counted, self-limited or not, at any temperature that the paper tried, unless one foreign solid stayed favoured. The figures are rev-vdW-DF2's. Its new cases are too few for a pass. Of 6 processes that grew the metal, it grew it in 3, but all of those are just old cases with one more dose. In 6 that grew an oxide or a nitride, it grew no metal, but nothing else either. For 7 precursors, its temperatures of decomposition were a mean 219 K from the published ones (42% of the absolute temperature; +162 K with its sign), or 120 K (23%; +40 K) if their carbon can become graphite, against 85 K for guessing their median. Many of the published ones are only upper bounds, and one is disputed. On the old cases, which are no test of the changes, it grew the metal in 19 of the 24 that did (RPBE in 4, and rev-vdW-DF2 in 2 if every adsorbate crowds every other), and wrongly in 3 of the 11 that didn't. It was off by 78 K (16%; +58 K) in 18 lowest reported temperatures of growth, against 47 K for guessing, and by 267 K (50%; +255 K) in 8 of decomposition, or 126 K (24%; +37 K) with graphite, against 86 K. Temperatures outside 50 to 650 °C count as those ends, and without graphite 9 of the 15 precursors didn't decompose below 650 °C. Most of the processes that grew the metal burn the ligands of Ru, Rh or Ir, and none confirms the model's growth from a chloride, or of a silicide or an aluminide. The model also missed our pass mark on published processes for Co, Cu, Ni, Pt, W and four nitrides, with no silicide or aluminide among them. They were listed beforehand, but the model was then changed after runs on closely related cycles, and a few weren't calculated. In rev-vdW-DF2 it grew the metal in 13 of 15 that did (7 if every adsorbate crowds every other, and 4 in RPBE), though two of those were only a Cu precursor's own decomposition. The count stayed at 13 until more of nitrogen's steps were added, which made it 14, but that came after these results had been seen, so the gain is no test. It grew the metal in just 2 of 12 more that had been set aside as poorer tests. It grew a conducting nitride in 2 of 10 that did, and only from 450 °C. Of 28 that gave an oxide, another nitride or nothing, it wrongly grew the conductor in 11 (4 with that crowding), and nothing in 14. With O₂ or O₃ as the only co-reactant, all 12 processes of Co, Cu, Ni and W really gave oxides, but it gave the metal in 7. It was off by a mean 122 K (23% of the absolute temperature; +89 K with its sign) in 11 lowest reported temperatures of growth, most of all on the nitrides, against 79 K for guessing their median. In 11 temperatures of decomposition, many only bounds and none on Cu or Ni, it was off by 264 K (51%; +264 K), or 135 K (26%; +84 K) with graphite, against 66 K. Those figures count as 650 °C the 2 that didn't grow below that, and the 7 that didn't decompose (1 with graphite)."], "members": [{"member": "Mo₃Si(110)", "note": "SiO leaves as fast as its vapour pressure in the model allows at 550 to 650 °C in rev-vdW-DF2; 550 to 650 °C in optB88-vdW; 425 to 550 °C in RPBE. That rate is an upper bound, and the pressure can be several powers of ten off, so any etching, onset or end of growth there is unsure. Near or below the simulated amounts of O*, DFT's layers rebuild the face or react, so their saturation is unsure, and a real face may go on reacting.", "rev-vdW-DF2": 0.0, "r²SCAN+rVV10": 0.0, "optB88-vdW": 0.0, "RPBE": 0.0}, {"member": "Mo₅Si₃(110)", "note": "MoOCl2 or SiO leaves as fast as its vapour pressure in the model allows at 550 to 650 °C in rev-vdW-DF2; 350 °C in r²SCAN+rVV10; 550 to 650 °C in optB88-vdW; 425 to 550 °C in RPBE. That rate is an upper bound, and the pressure can be several powers of ten off, so any etching, onset or end of growth there is unsure. Near or below the simulated amounts of O*, DFT's layers rebuild the face or react, so their saturation is unsure, and a real face may go on reacting.", "rev-vdW-DF2": 0.0, "r²SCAN+rVV10": 0.0, "optB88-vdW": 0.0, "RPBE": 0.0}, {"member": "hexagonal MoSi₂(10-11)", "note": "SiO leaves as fast as its vapour pressure in the model allows at 550 to 650 °C in rev-vdW-DF2; 550 to 650 °C in optB88-vdW. That rate is an upper bound, and the pressure can be several powers of ten off, so any etching, onset or end of growth there is unsure. Near or below the simulated amounts of O*, DFT's layers rebuild the face or react, so their saturation is unsure, and a real face may go on reacting.", "rev-vdW-DF2": 0.0, "r²SCAN+rVV10": 0.0, "optB88-vdW": 0.0, "RPBE": 0.0}, {"member": "tetragonal MoSi₂(110)", "note": "SiO leaves as fast as its vapour pressure in the model allows at 550 to 650 °C in rev-vdW-DF2; 550 to 650 °C in optB88-vdW; 425 to 550 °C in RPBE. That rate is an upper bound, and the pressure can be several powers of ten off, so any etching, onset or end of growth there is unsure. At 375 °C in RPBE the cycles don't settle, but swing, and their mean is given. Such swings need the model's uniform layer, and may not be real.", "rev-vdW-DF2": 0.0, "r²SCAN+rVV10": 0.0, "optB88-vdW": 0.0, "RPBE": 0.0}, {"member": "tetragonal MoSi₂(112)", "note": "SiO leaves as fast as its vapour pressure in the model allows at 550 to 650 °C in rev-vdW-DF2; 550 to 650 °C in optB88-vdW; 425 to 450 °C in RPBE. That rate is an upper bound, and the pressure can be several powers of ten off, so any etching, onset or end of growth there is unsure. Near or below the simulated amounts of O*, DFT's layers rebuild the face or react, so their saturation is unsure, and a real face may go on reacting.", "rev-vdW-DF2": 0.0, "r²SCAN+rVV10": 0.0, "optB88-vdW": 0.0, "RPBE": 0.0}], "agreement": {"margin": 25.0, "all methods but RPBE": {"on_each_member's_sign": {"agree": 0, "disagree": 0, "too_close_to_tell": 5}, "on_each_pair's_order": {"agree": 0, "disagree": 0, "too_close_to_tell": 10}}, "all methods": {"on_each_member's_sign": {"agree": 0, "disagree": 0, "too_close_to_tell": 5}, "on_each_pair's_order": {"agree": 0, "disagree": 0, "too_close_to_tell": 10}}, "r²SCAN+rVV10 against rev-vdW-DF2": {"on_each_member's_sign": {"agree": 0, "disagree": 0, "too_close_to_tell": 5}, "on_each_pair's_order": {"agree": 0, "disagree": 0, "too_close_to_tell": 10}, "mean_difference": 0.0, "mean_absolute_difference_as_percent_of_the_mean_size": null, "mean_absolute_difference_in_changes_between_members_as_percent_of_their_mean_size": null}, "optB88-vdW against rev-vdW-DF2": {"on_each_member's_sign": {"agree": 0, "disagree": 0, "too_close_to_tell": 5}, "on_each_pair's_order": {"agree": 0, "disagree": 0, "too_close_to_tell": 10}, "mean_difference": 0.0, "mean_absolute_difference_as_percent_of_the_mean_size": null, "mean_absolute_difference_in_changes_between_members_as_percent_of_their_mean_size": null}, "RPBE against rev-vdW-DF2": {"on_each_member's_sign": {"agree": 0, "disagree": 0, "too_close_to_tell": 5}, "on_each_pair's_order": {"agree": 0, "disagree": 0, "too_close_to_tell": 10}, "mean_difference": 0.0, "mean_absolute_difference_as_percent_of_the_mean_size": null, "mean_absolute_difference_in_changes_between_members_as_percent_of_their_mean_size": null}}}]}